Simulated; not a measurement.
{"material": "Fm-3m Cs₂SnCl₆(110) on P2/c Lu₂WO₆(001)", "family": "junctions of semiconductors and insulators", "design": {"substrate": "Lu2WO6", "film": "Cs2SnCl6", "fit": 1}, "method": "One abrupt interface between two stoichiometric slabs in vacuum, at 0 K, with the film strained to the substrate. Indices are on the axes of each space group's standard setting. Each crystal was relaxed beforehand in r²SCAN+rVV10 in VASP. The learned potential PET-MAD ranked its faces and endings, and with D3 chose the arrangement, and but for magnetic metals and some other magnets set the film's thinning and inner displacements and each slab's far face, which DFT holds as they are. r²SCAN+rVV10 in our DFT code (PAW, 480 eV, dipole correction) relaxed up to 6 Å on each side of the interface, and the same atoms of each slab alone, for up to three pairs of endings. The values are those of the pair with the highest work of separation less the cost of its two cuts, which is the potential's less what the bare slabs gain in DFT. Band edges are those of the unstrained bulk crystals in HSE06, plus any spin–orbit shift from r²SCAN in VASP, lined up by the atoms' potentials in each slab's middle, and followed to the interface along any field there.", "check_against_measurements": {"summary": "The valence offsets were compared with published measurements on 103 pairs, whatever face was measured, and the conduction offsets on 40, many of them derived from measured gaps. They were 0.91 and 0.93 eV off (root mean square). Half of the valence offsets were within 0.38 eV, but 19 missed by over 1 eV, and the worst by 3.9 eV. Sorted afterwards, those with a face that is said to be made neutral by a partly filled plane, or with a warning of a field, did no better than predicting no change, and those with a gap of over 6 eV were about 1.2 eV off. The work and the dipole are unchecked. About a fifth of the library was added after this comparison: most of its magnets, ordered alloys and semimetals, every crystal of over 24 atoms, and those with Pr, Nd or a noble gas.", "properties": {"valence offset": {"bar": "missed, with a mean error in a change of 0.92 eV, against a bar of 0.35 and 1.76 for predicting no change", "least_change_taken_as_resolved": "0.95 eV"}, "conduction offset": {"bar": "missed, with a mean error in a change of 0.70 eV, against a bar of 0.35 and 1.42 for predicting no change", "least_change_taken_as_resolved": "0.95 eV"}}}, "known_limit": "Where our DFT code holds a lanthanide's 4f shell in the core, it uses pslibrary's PAW files with an added f projector. That projector was set by agreement with VASP, so a repeat in VASP isn't wholly independent. Our DFT code often warns that a k-mesh, which is shifted off Γ, lacks the crystal's symmetry. For 107 bulk crystals with that warning, the HSE06 gaps were within 0.1 eV of VASP's. Its effect on the slabs is untested.", "warnings": ["The 4f electrons of Lu are held in the core, as for a trivalent atom, by pslibrary's PAW files with an added f projector that was set by agreement with VASP.", "Only those faces of Lu₂WO₆ that have small cells were tried, so it may have one of lower energy.", "Nothing tests how far the two crystals would react in time, or whether this interface could be grown. Other faces, endings or oxygen contents can give very different values."], "caution": "Some of these results are doubtful; see the notes after them.", "substrate": {"formula": "Lu2WO6", "space_group": "P2/c", "lattice_lengths_A": [7.454, 5.209, 11.105], "face": "(001)", "cells_in_the_ending": 1, "outer_planes_before_relaxing": "O, LuO at 1.3 Å, WO₂ at 1.7 Å, Lu₂O₂ at 3.1 Å (the cut goes through a plane of LuO₂, and leaves it partly filled, with O)", "on_the_relaxed_bare_face": "each element's outermost atom lies at a depth of 0.0 Å for O, 1.5 Å for Lu and 1.5 Å for W", "hse06_gap_eV": 4.74, "r2scan_rvv10_gap_without_spin_orbit_coupling_eV": 3.73, "spin_orbit_coupling_included": true, "bare_ionisation_energy_eV": 8.09, "bare_electron_affinity_eV": 3.34}, "film": {"formula": "Cs2SnCl6", "space_group": "Fm-3m", "lattice_lengths_A": [10.288, 10.288, 10.288], "face": "(110)", "cells_in_the_ending": 1, "outer_planes_before_relaxing": "Cl₂, Cs₂SnCl₂ at 1.7 Å (the cut goes through a plane of Cl₄, and leaves it partly filled, with Cl₂)", "on_the_relaxed_bare_face": "each element's outermost atom lies at a depth of 0.0 Å for Cl, 1.6 Å for Sn and 1.8 Å for Cs", "note": "The lattice lengths are the unstrained crystal's, and the bare levels the strained film's.", "hse06_gap_eV": 3.92, "r2scan_rvv10_gap_without_spin_orbit_coupling_eV": 3.06, "spin_orbit_coupling_included": true, "bare_ionisation_energy_eV": 8.22, "bare_electron_affinity_eV": 4.3}, "fit": "1 cell of Cs₂SnCl₆(110) on 2 of Lu₂WO₆(001), with [1-10] along [100], in 77.7 Å² and 189 atoms; the film is strained by +2.5% and +1.3% in the plane and −0.6% along its normal", "values": {"valence_offset_eV": -1.11, "conduction_offset_eV": -1.94, "work_of_separation_J_per_m2": 0.52, "shortest_distance_across_A": 2.64, "interface_dipole_eV": -0.98, "alignment": "staggered (type II), with the lower conduction edge in Cs₂SnCl₆ and the higher valence edge in Lu₂WO₆"}, "standard_errors": {}, "definitions": {"valence_offset_eV": "The film's valence edge less the substrate's.", "conduction_offset_eV": "The film's conduction edge less the substrate's.", "work_of_separation_J_per_m2": "The energy to part the interface into two relaxed slabs, with the film still strained.", "shortest_distance_across_A": "The shortest distance between an atom of the substrate and one of the film.", "interface_dipole_eV": "How far joining raises the film's levels against the substrate's, from where a common vacuum level puts them."}, "search": ["the learned potential PET-MAD, with D3's dispersion, relaxed 32 placings of 2 pairs of endings, and has a work of separation of 0.59 J/m² for this one", "Lu₂WO₆ ends, before relaxing and in one cell of its face, in O, LuO at 1.3 Å, WO₂ at 1.7 Å, Lu₂O₂ at 3.1 Å (the cut goes through a plane of LuO₂, and leaves it partly filled, with O)", "Cs₂SnCl₆ ends, before relaxing and in one cell of its face, in Cl₂, Cs₂SnCl₂ at 1.7 Å (the cut goes through a plane of Cl₄, and leaves it partly filled, with Cl₂)"], "other_endings": ["in the same DFT with Lu₂WO₆ ending in LuO₂, WO₂ at 0.6 Å, Lu₂O₂ at 2.0 Å, O₂ at 2.4 Å, which ranks 0.39 J/m² behind: valence offset −0.22 eV, conduction offset −1.05 eV, dipole +0.25 eV and work of separation 0.21 J/m², with a bare ionisation energy of 7.74 eV for Lu₂WO₆ and Cl–Lu nearest across (its joined cell's furthest atom, of O, moved 1.09 Å; less sure, for a rearranged bare slab)"], "bonding": "shortest distance across 2.64 Å (Cl–O, the film's atom first); contacts within 1.17 times their covalent radii and 0.7 Å of both atoms' shortest: Cl–Lu 6.4 per nm² at 2.72–3.32 Å, Cs–O 5.2 per nm² at 2.83–3.25 Å", "structure": {"cell_A": [[0.0, 7.454, 0.0], [-10.417, 0.0, 0.0], [0.0, 0.0, 56.0]], "symbols": "O O Lu O W O O O Lu Lu O O W O O Lu O O O O Lu O W O O O Lu Lu O O W O O Lu O O O O Lu O W O O O Lu Lu O O W O O Lu O O O O Lu O W O O O Lu Lu O O O W O Lu O O O O Lu O W O O O Lu Lu O O W O O Lu O O O O Lu O W O O O Lu Lu O O W O O Lu O O O O Lu O W O O O Lu Lu O O W O O Lu O O O O Lu O W O O O Lu Lu O O O W O Lu O O Cl Cl Cs Cs Sn Cl Cl Cl Cl Cl Cl Cs Cs Sn Cl Cl Cl Cl Cl Cl Cs Cs Sn Cl Cl Cl Cl Cl Cl Cs Cs Sn Cl Cl Cl Cl Cl Cl Cs Cs Sn Cl Cl Cl Cl", "substrate_atoms": 144, "positions_from_the_learned_potential_A": [[-3.17, 0.87, 7.46], [-10.35, 6.55, 8.62], [-4.0, 4.47, 8.95], [-2.76, 6.17, 9.04], [-3.88, 0.44, 8.95], [-4.71, 2.24, 9.02], [-5.29, 4.48, 10.51], [-2.57, 0.9, 10.34], [-0.95, 2.37, 10.75], [-1.29, 6.3, 10.54], [-2.76, 4.02, 10.71], [-5.11, 0.43, 10.92], [-3.96, 4.48, 12.18], [-4.52, 2.74, 12.22], [-2.75, 6.1, 12.21], [-3.62, 0.68, 12.45], [-0.1, 5.64, 12.64], [-1.87, 2.05, 12.82], [-3.39, 4.29, 13.92], [-5.04, 0.74, 14.1], [-1.64, 5.61, 14.21], [-2.41, 0.18, 14.48], [-1.28, 1.84, 14.57], [-0.73, 3.6, 14.57], [-0.19, 5.97, 15.78], [-2.7, 2.25, 15.83], [-4.25, 3.88, 16.04], [-3.97, 0.15, 16.04], [-2.7, 5.51, 16.26], [-0.19, 1.79, 16.3], [-1.28, 5.92, 17.52], [-0.73, 4.16, 17.52], [-2.41, 0.12, 17.61], [-1.64, 2.15, 17.88], [-5.04, 7.02, 17.99], [-3.39, 3.47, 18.17], [-1.82, 5.72, 19.28], [-0.17, 2.17, 19.47], [-3.57, 7.04, 19.57], [-2.8, 1.61, 19.84], [-3.93, 3.27, 19.94], [-4.48, 5.03, 19.94], [-5.02, 7.4, 21.15], [-2.5, 3.68, 21.19], [-0.96, 5.31, 21.41], [-1.24, 1.58, 21.41], [-2.5, 6.94, 21.62], [-5.02, 3.22, 21.67], [-3.93, 7.35, 22.88], [-4.48, 5.59, 22.88], [-2.8, 1.55, 22.98], [-3.57, 3.58, 23.25], [-0.17, 0.99, 23.35], [-1.82, 4.9, 23.54], [-3.36, 7.13, 24.63], [-5.1, 3.57, 24.83], [-1.6, 1.04, 24.99], [-2.46, 3.06, 25.22], [-1.26, 4.7, 25.29], [-0.68, 6.44, 25.22], [-0.11, 1.32, 26.52], [-2.49, 5.15, 26.68], [-4.28, 6.8, 26.72], [-3.92, 2.91, 26.87], [-2.64, 0.78, 27.06], [-10.39, 4.7, 26.96], [-0.41, 6.95, 28.36], [-1.27, 1.27, 28.38], [-2.33, 2.96, 28.25], [-1.23, 4.73, 28.61], [-5.26, 2.56, 28.84], [-1.91, 0.83, 29.92], [-8.38, 0.87, 7.46], [-5.14, 6.55, 8.62], [-9.21, 4.47, 8.95], [-7.97, 6.17, 9.04], [-9.09, 0.44, 8.95], [-9.92, 2.24, 9.02], [-0.08, 4.48, 10.51], [-7.78, 0.9, 10.34], [-6.15, 2.37, 10.75], [-6.5, 6.3, 10.54], [-7.97, 4.02, 10.71], [-10.32, 0.43, 10.92], [-9.17, 4.48, 12.18], [-9.73, 2.74, 12.22], [-7.96, 6.1, 12.21], [-8.83, 0.68, 12.45], [-5.31, 5.64, 12.64], [-7.08, 2.05, 12.82], [-8.59, 4.29, 13.92], [-10.25, 0.74, 14.1], [-6.85, 5.61, 14.21], [-7.62, 0.18, 14.48], [-6.49, 1.84, 14.57], [-5.94, 3.6, 14.57], [-5.39, 5.97, 15.78], [-7.91, 2.25, 15.83], [-9.46, 3.88, 16.04], [-9.17, 0.15, 16.04], [-7.91, 5.51, 16.26], [-5.39, 1.79, 16.3], [-6.49, 5.92, 17.52], [-5.94, 4.16, 17.52], [-7.62, 0.12, 17.61], [-6.85, 2.15, 17.88], [-10.25, 7.02, 17.99], [-8.59, 3.47, 18.17], [-7.03, 5.72, 19.28], [-5.37, 2.17, 19.47], [-8.78, 7.04, 19.57], [-8.01, 1.61, 19.84], [-9.14, 3.27, 19.94], [-9.69, 5.03, 19.94], [-10.23, 7.4, 21.15], [-7.71, 3.68, 21.19], [-6.17, 5.31, 21.41], [-6.45, 1.58, 21.41], [-7.71, 6.94, 21.62], [-10.23, 3.22, 21.67], [-9.14, 7.35, 22.88], [-9.69, 5.59, 22.88], [-8.01, 1.55, 22.98], [-8.78, 3.58, 23.25], [-5.37, 0.99, 23.35], [-7.03, 4.9, 23.54], [-8.53, 7.14, 24.62], [-10.3, 3.55, 24.83], [-6.8, 1.06, 25.0], [-7.66, 3.09, 25.24], [-6.47, 4.71, 25.3], [-5.9, 6.45, 25.24], [-5.32, 1.32, 26.54], [-7.69, 5.17, 26.73], [-9.45, 6.78, 26.67], [-9.13, 2.94, 26.89], [-7.9, 0.9, 27.07], [-5.17, 4.7, 26.98], [-5.89, 7.0, 28.36], [-6.59, 1.32, 28.47], [-7.63, 3.08, 28.39], [-6.35, 4.73, 28.64], [-10.4, 2.56, 28.84], [-7.35, 0.95, 30.0], [-3.41, 3.6, 48.53], [-3.41, 7.13, 48.54], [-0.96, 1.64, 46.79], [-5.85, 1.64, 46.79], [-3.41, 5.37, 46.88], [-5.86, 5.37, 46.82], [-0.95, 5.37, 46.82], [-3.41, 7.09, 45.09], [-3.4, 3.65, 45.09], [-8.61, 7.37, 44.99], [-8.62, 3.36, 44.99], [-6.02, 5.37, 43.23], [-0.79, 5.37, 43.24], [-8.61, 1.64, 43.23], [-0.65, 1.64, 43.23], [-6.16, 1.64, 43.23], [-8.61, 3.39, 41.51], [-8.61, 7.35, 41.51], [-3.4, 3.62, 41.34], [-3.41, 7.11, 41.35], [-0.82, 1.64, 39.62], [-6.0, 1.64, 39.62], [-3.41, 5.37, 39.62], [-5.86, 5.37, 39.62], [-0.95, 5.37, 39.62], [-3.41, 7.12, 37.89], [-3.4, 3.63, 37.89], [-8.61, 7.35, 37.73], [-8.62, 3.39, 37.73], [-6.06, 5.39, 36.11], [-0.73, 5.4, 36.02], [-8.59, 1.64, 36.01], [-0.61, 1.63, 35.87], [-6.12, 1.64, 36.03], [-8.52, 3.39, 34.25], [-8.5, 7.28, 34.3], [-3.44, 4.09, 34.23], [-3.17, 7.17, 32.9], [-10.14, 1.46, 31.7], [-6.0, 1.55, 32.48], [-3.36, 4.99, 31.97], [-5.89, 5.06, 31.66], [-0.85, 5.12, 31.43], [-3.55, 5.76, 29.55], [-3.19, 2.79, 31.2]], "relaxed_positions_A": [[-3.17, 0.87, 7.46], [-10.35, 6.55, 8.62], [-4.0, 4.47, 8.95], [-2.76, 6.17, 9.04], [-3.88, 0.44, 8.95], [-4.71, 2.24, 9.02], [-5.29, 4.48, 10.51], [-2.57, 0.9, 10.34], [-0.95, 2.37, 10.75], [-1.29, 6.3, 10.54], [-2.76, 4.02, 10.71], [-5.11, 0.43, 10.92], [-3.96, 4.48, 12.18], [-4.52, 2.74, 12.22], [-2.75, 6.1, 12.21], [-3.62, 0.68, 12.45], [-0.1, 5.64, 12.64], [-1.87, 2.05, 12.82], [-3.39, 4.29, 13.92], [-5.04, 0.74, 14.1], [-1.64, 5.61, 14.21], [-2.41, 0.18, 14.48], [-1.28, 1.84, 14.57], [-0.73, 3.6, 14.57], [-0.19, 5.97, 15.78], [-2.7, 2.25, 15.83], [-4.25, 3.88, 16.04], [-3.97, 0.15, 16.04], [-2.7, 5.51, 16.26], [-0.19, 1.79, 16.3], [-1.28, 5.92, 17.52], [-0.73, 4.16, 17.52], [-2.41, 0.12, 17.61], [-1.64, 2.15, 17.88], [-5.04, 7.02, 17.99], [-3.39, 3.47, 18.17], [-1.82, 5.72, 19.28], [-0.17, 2.17, 19.47], [-3.57, 7.04, 19.57], [-2.8, 1.61, 19.84], [-3.93, 3.27, 19.94], [-4.48, 5.03, 19.94], [-5.02, 7.4, 21.15], [-2.5, 3.68, 21.19], [-0.96, 5.31, 21.41], [-1.24, 1.58, 21.41], [-2.5, 6.94, 21.62], [-5.02, 3.22, 21.67], [-3.93, 7.35, 22.88], [-4.48, 5.59, 22.88], [-2.8, 1.55, 22.98], [-3.57, 3.58, 23.25], [-0.17, 0.99, 23.35], [-1.82, 4.9, 23.54], [-3.36, 7.13, 24.64], [-5.08, 3.57, 24.83], [-1.62, 1.03, 24.97], [-2.45, 3.07, 25.22], [-1.25, 4.7, 25.28], [-0.69, 6.45, 25.22], [-0.12, 1.3, 26.48], [-2.5, 5.19, 26.69], [-4.29, 6.81, 26.67], [-3.92, 2.89, 26.87], [-2.67, 0.81, 27.01], [-10.39, 4.69, 26.97], [-0.43, 6.93, 28.3], [-1.27, 1.29, 28.32], [-2.28, 2.99, 28.2], [-1.31, 4.85, 28.52], [-5.24, 2.57, 28.8], [-1.9, 0.82, 29.87], [-8.38, 0.87, 7.46], [-5.14, 6.55, 8.62], [-9.21, 4.47, 8.95], [-7.97, 6.17, 9.04], [-9.09, 0.44, 8.95], [-9.92, 2.24, 9.02], [-0.08, 4.48, 10.51], [-7.78, 0.9, 10.34], [-6.15, 2.37, 10.75], [-6.5, 6.3, 10.54], [-7.97, 4.02, 10.71], [-10.32, 0.43, 10.92], [-9.17, 4.48, 12.18], [-9.73, 2.74, 12.22], [-7.96, 6.1, 12.21], [-8.83, 0.68, 12.45], [-5.31, 5.64, 12.64], [-7.08, 2.05, 12.82], [-8.59, 4.29, 13.92], [-10.25, 0.74, 14.1], [-6.85, 5.61, 14.21], [-7.62, 0.18, 14.48], [-6.49, 1.84, 14.57], [-5.94, 3.6, 14.57], [-5.39, 5.97, 15.78], [-7.91, 2.25, 15.83], [-9.46, 3.88, 16.04], [-9.17, 0.15, 16.04], [-7.91, 5.51, 16.26], [-5.39, 1.79, 16.3], [-6.49, 5.92, 17.52], [-5.94, 4.16, 17.52], [-7.62, 0.12, 17.61], [-6.85, 2.15, 17.88], [-10.25, 7.02, 17.99], [-8.59, 3.47, 18.17], [-7.03, 5.72, 19.28], [-5.37, 2.17, 19.47], [-8.78, 7.04, 19.57], [-8.01, 1.61, 19.84], [-9.14, 3.27, 19.94], [-9.69, 5.03, 19.94], [-10.23, 7.4, 21.15], [-7.71, 3.68, 21.19], [-6.17, 5.31, 21.41], [-6.45, 1.58, 21.41], [-7.71, 6.94, 21.62], [-10.23, 3.22, 21.67], [-9.14, 7.35, 22.88], [-9.69, 5.59, 22.88], [-8.01, 1.55, 22.98], [-8.78, 3.58, 23.25], [-5.37, 0.99, 23.35], [-7.03, 4.9, 23.54], [-8.53, 7.14, 24.63], [-10.28, 3.56, 24.82], [-6.82, 1.06, 24.98], [-7.66, 3.09, 25.23], [-6.47, 4.71, 25.28], [-5.91, 6.46, 25.24], [-5.34, 1.32, 26.52], [-7.68, 5.19, 26.73], [-9.46, 6.77, 26.64], [-9.15, 2.91, 26.87], [-7.91, 0.89, 27.03], [-5.15, 4.7, 26.96], [-5.88, 6.98, 28.31], [-6.58, 1.32, 28.4], [-7.6, 3.07, 28.32], [-6.37, 4.74, 28.55], [-10.33, 2.46, 28.79], [-7.33, 0.94, 29.94], [-3.35, 3.59, 48.39], [-3.35, 7.12, 48.4], [-0.9, 1.64, 46.65], [-5.79, 1.64, 46.65], [-3.35, 5.36, 46.74], [-5.8, 5.36, 46.68], [-0.89, 5.36, 46.68], [-3.34, 7.08, 44.95], [-3.34, 3.64, 44.95], [-8.55, 7.36, 44.85], [-8.56, 3.35, 44.85], [-5.95, 5.36, 43.09], [-0.73, 5.36, 43.1], [-8.55, 1.63, 43.09], [-0.59, 1.63, 43.09], [-6.1, 1.64, 43.09], [-8.55, 3.38, 41.37], [-8.55, 7.35, 41.37], [-3.34, 3.61, 41.2], [-3.35, 7.11, 41.21], [-0.76, 1.63, 39.48], [-5.93, 1.63, 39.48], [-3.34, 5.36, 39.48], [-5.8, 5.36, 39.48], [-0.89, 5.36, 39.48], [-3.34, 7.11, 37.75], [-3.34, 3.62, 37.75], [-8.55, 7.34, 37.59], [-8.55, 3.38, 37.59], [-5.99, 5.37, 35.88], [-0.67, 5.4, 35.82], [-8.54, 1.63, 35.86], [-0.55, 1.63, 35.79], [-6.08, 1.63, 35.92], [-8.47, 3.37, 34.13], [-8.47, 7.27, 34.18], [-3.33, 3.99, 34.21], [-3.09, 7.11, 32.98], [-10.09, 1.46, 31.55], [-5.9, 1.47, 32.33], [-3.31, 4.96, 31.96], [-5.85, 5.04, 31.82], [-0.82, 5.12, 31.36], [-3.62, 5.78, 29.6], [-3.12, 2.78, 31.16]], "largest_force_eV_per_A": 0.063}, "notes_on_the_results": {"warnings": ["Lu₂WO₆'s bare levels, and so the dipole, are those of its partly filled plane, and may be far from a real surface's. So may the line-up, where the crystals hardly bond.", "Cs₂SnCl₆'s bare levels, and so the dipole, are those of its partly filled plane, and may be far from a real surface's. So may the line-up, where the crystals hardly bond.", "The joined cell has rearranged, moving an atom of Cl in Cs₂SnCl₆ by 1.6 Å, and another search could end elsewhere."]}, "run_times": ["structure search with the learned potential PET-MAD and D3 (189 atoms): 547 s on 16 vCPUs (Intel Xeon).", "r²SCAN+rVV10 potentials and edges of a bulk crystal in our DFT code (36 atoms): 31 s on 16 vCPUs (AMD EPYC).", "HSE06 band edges of a bulk crystal in our DFT code (36 atoms): 98 s on 60 vCPUs (AMD EPYC).", "r²SCAN+rVV10 potentials and edges of a bulk crystal in our DFT code (9 atoms): 6 s on 16 vCPUs (AMD EPYC).", "HSE06 band edges of a bulk crystal in our DFT code (9 atoms): 10 s on 16 vCPUs (AMD EPYC).", "r²SCAN+rVV10 relaxation of a slab in our DFT code, 5 runs (144 to 189 atoms): 610 to 5,247 s each on 16 vCPUs (Intel Xeon).", "r²SCAN+rVV10 single point of a slab in our DFT code, 4 runs (144 to 189 atoms): 404 to 2,809 s each on 16 vCPUs (Intel Xeon).", "r²SCAN+rVV10 relaxation of a slab in our DFT code (45 atoms): 53 s on 16 vCPUs (Intel Xeon).", "r²SCAN+rVV10 single point of a slab in our DFT code (45 atoms): 27 s on 16 vCPUs (Intel Xeon)."]}